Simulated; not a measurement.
{"series": "Ions by the loss of X from TaF4X, in the gas", "what_changes": "the ligand X", "about": "These values are gathered from the members' own records, and the series may have further members that aren't given here. A pair of members is compared in the methods that have both. The methods disagree on it if two put it in opposite orders, each by more than any stated margin, and it's otherwise too close to tell if one is within that margin. Signs are counted likewise. A percentage is null where the mean size is within the margin. Agreement between methods doesn't show that they're right.", "quantities": [{"quantity": "the threshold at 0 K of dissociative attachment, with the electron on what is lost, in eV", "methods_and_checks": ["A threshold is the least energy that an electron has to bring for the parts at rest, with no barrier or resonance calculated, and a negative one means that the step gives out energy. Single points in PySCF, in a triple-zeta basis with diffuse functions (quadruple zeta for CCSD(T)), on ωB97X-D3(BJ) structures, with a shared spin–orbit shift and, unless the value is vertical, zero-point energy. A member may never have been made. Each ion has the lowest form that any start reached. Other isomers weren't searched for, and may lie lower. Thresholds of attachment aren't checked against measurements."], "members": [{"member": "e⁻ + TaHF4 → TaF4 + H⁻ (X = H)", "ωB97M-V": 2.14, "PBE0-D3(BJ)": 2.23, "r²SCAN-D4": 2.21, "B2GP-PLYP-D3(BJ)": 2.36, "CCSD(T)": 2.21}, {"member": "e⁻ + Ta(iPr)F4 → TaF4 + iPr⁻ (X = iPr, isopropyl)", "ωB97M-V": 2.99, "PBE0-D3(BJ)": 3.03, "r²SCAN-D4": 2.99, "B2GP-PLYP-D3(BJ)": 3.13}, {"member": "e⁻ + Ta(tBu)F4 → TaF4 + tBu⁻ (X = tBu, tert-butyl)", "ωB97M-V": 2.77, "PBE0-D3(BJ)": 2.75, "r²SCAN-D4": 2.7, "B2GP-PLYP-D3(BJ)": 2.89}, {"member": "e⁻ + Ta(CF3)F4 → TaF4 + CF3⁻ (X = CF3, trifluoromethyl)", "note": "Ta(CF3)F4 has 1 further Ta–F contact at a bonding distance (2.34 Å).", "ωB97M-V": 0.93, "PBE0-D3(BJ)": 1.05, "r²SCAN-D4": 1.16, "B2GP-PLYP-D3(BJ)": 1.04}, {"member": "e⁻ + Ta(vinyl)F4 → TaF4 + C2H3⁻ (X = vinyl, vinyl)", "ωB97M-V": 2.68, "PBE0-D3(BJ)": 2.8, "r²SCAN-D4": 2.81, "B2GP-PLYP-D3(BJ)": 2.88, "CCSD(T)": 2.72}, {"member": "e⁻ + TaPhF4 → TaF4 + Ph⁻ (X = Ph)", "ωB97M-V": 2.39, "PBE0-D3(BJ)": 2.53, "r²SCAN-D4": 2.52, "B2GP-PLYP-D3(BJ)": 2.62}, {"member": "e⁻ + Ta(SiH3)F4 → TaF4 + SiH3⁻ (X = SiH3, silyl)", "ωB97M-V": 0.87, "PBE0-D3(BJ)": 0.96, "r²SCAN-D4": 0.95, "B2GP-PLYP-D3(BJ)": 1.14, "CCSD(T)": 0.94}, {"member": "e⁻ + Ta(SiMe3)F4 → TaF4 + SiMe3⁻ (X = SiMe3, trimethylsilyl)", "ωB97M-V": 1.64, "PBE0-D3(BJ)": 1.75, "r²SCAN-D4": 1.73, "B2GP-PLYP-D3(BJ)": 1.87}, {"member": "e⁻ + TaF5 → TaF4 + F⁻ (X = F)", "ωB97M-V": 2.63, "PBE0-D3(BJ)": 2.66, "r²SCAN-D4": 2.81, "B2GP-PLYP-D3(BJ)": 2.67, "CCSD(T)": 2.67}, {"member": "e⁻ + TaF4Cl → TaF4 + Cl⁻ (X = Cl)", "ωB97M-V": 0.66, "PBE0-D3(BJ)": 0.73, "r²SCAN-D4": 0.82, "B2GP-PLYP-D3(BJ)": 0.8, "CCSD(T)": 0.73}, {"member": "e⁻ + TaF4(NCO) → TaF4 + NCO⁻ (X = NCO, isocyanato)", "ωB97M-V": 1.07, "PBE0-D3(BJ)": 1.18, "r²SCAN-D4": 1.26, "B2GP-PLYP-D3(BJ)": 1.19, "CCSD(T)": 1.01}, {"member": "e⁻ + TaF4(NH2) → TaF4 + NH2⁻ (X = NH2, amido)", "ωB97M-V": 3.54, "PBE0-D3(BJ)": 3.59, "r²SCAN-D4": 3.6, "B2GP-PLYP-D3(BJ)": 3.62, "CCSD(T)": 3.5}, {"member": "e⁻ + TaF4(NHMe) → TaF4 + NHMe⁻ (X = NHMe, methylamido)", "ωB97M-V": 3.6, "PBE0-D3(BJ)": 3.64, "r²SCAN-D4": 3.64, "B2GP-PLYP-D3(BJ)": 3.76, "CCSD(T)": 3.63}, {"member": "e⁻ + TaF4(NHtBu) → TaF4 + NHtBu⁻ (X = NHtBu, tert-butylamido)", "ωB97M-V": 3.29, "PBE0-D3(BJ)": 3.33, "r²SCAN-D4": 3.28, "B2GP-PLYP-D3(BJ)": 3.46}, {"member": "e⁻ + TaF4(NiPr2) → TaF4 + NiPr2⁻ (X = NiPr2, diisopropylamido)", "ωB97M-V": 3.04, "PBE0-D3(BJ)": 3.06, "r²SCAN-D4": 3.0, "B2GP-PLYP-D3(BJ)": 3.26}, {"member": "e⁻ + TaF4(OH) → TaF4 + OH⁻ (X = OH, hydroxo)", "ωB97M-V": 3.27, "PBE0-D3(BJ)": 3.31, "r²SCAN-D4": 3.38, "B2GP-PLYP-D3(BJ)": 3.32, "CCSD(T)": 3.24}, {"member": "e⁻ + TaF4(OiPr) → TaF4 + OiPr⁻ (X = OiPr, isopropoxo)", "ωB97M-V": 2.97, "PBE0-D3(BJ)": 2.97, "r²SCAN-D4": 2.97, "B2GP-PLYP-D3(BJ)": 3.14}, {"member": "e⁻ + TaF4(OtBu) → TaF4 + OtBu⁻ (X = OtBu, tert-butoxo)", "ωB97M-V": 3.0, "PBE0-D3(BJ)": 3.01, "r²SCAN-D4": 3.0, "B2GP-PLYP-D3(BJ)": 3.18}, {"member": "e⁻ + TaF4(OSiMe3) → TaF4 + OSiMe3⁻ (X = OSiMe3, trimethylsiloxo)", "ωB97M-V": 2.54, "PBE0-D3(BJ)": 2.6, "r²SCAN-D4": 2.6, "B2GP-PLYP-D3(BJ)": 2.72}, {"member": "e⁻ + TaF4(SMe) → TaF4 + SMe⁻ (X = SMe, methanethiolato)", "ωB97M-V": 1.41, "PBE0-D3(BJ)": 1.53, "r²SCAN-D4": 1.6, "B2GP-PLYP-D3(BJ)": 1.64, "CCSD(T)": 1.48}], "agreement": {"margin": 0.05, "all methods": {"on_each_member's_sign": {"agree": 20, "disagree": 0}, "on_each_pair's_order": {"agree": 175, "disagree": 4, "too_close_to_tell": 11}}, "PBE0-D3(BJ) against ωB97M-V": {"on_each_member's_sign": {"agree": 20, "disagree": 0}, "on_each_pair's_order": {"agree": 181, "disagree": 0, "too_close_to_tell": 9}, "mean_difference": 0.064, "mean_absolute_difference_as_percent_of_the_mean_size": 2.8, "mean_absolute_difference_in_changes_between_members_as_percent_of_their_mean_size": 5.0}, "r²SCAN-D4 against ωB97M-V": {"on_each_member's_sign": {"agree": 20, "disagree": 0}, "on_each_pair's_order": {"agree": 179, "disagree": 2, "too_close_to_tell": 9}, "mean_difference": 0.08, "mean_absolute_difference_as_percent_of_the_mean_size": 3.9, "mean_absolute_difference_in_changes_between_members_as_percent_of_their_mean_size": 9.2}, "B2GP-PLYP-D3(BJ) against ωB97M-V": {"on_each_member's_sign": {"agree": 20, "disagree": 0}, "on_each_pair's_order": {"agree": 178, "disagree": 1, "too_close_to_tell": 11}, "mean_difference": 0.163, "mean_absolute_difference_as_percent_of_the_mean_size": 6.9, "mean_absolute_difference_in_changes_between_members_as_percent_of_their_mean_size": 6.8}, "CCSD(T) against ωB97M-V": {"on_each_member's_sign": {"agree": 10, "disagree": 0}, "on_each_pair's_order": {"agree": 44, "disagree": 0, "too_close_to_tell": 1}, "mean_difference": 0.026, "mean_absolute_difference_as_percent_of_the_mean_size": 2.4, "mean_absolute_difference_in_changes_between_members_as_percent_of_their_mean_size": 4.2}}}]}